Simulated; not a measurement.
{"formula": "BaIrAl9", "space_group": "P6_3/mmc", "property": "orbital make-up of the electronic states", "method": {"name": "r²SCAN, with Löwdin's projections of the states", "program": "our DFT code", "known_error": "In our tests on 61 crystals, our DFT code and VASP agreed within 0.05 eV on a centre and 1 point on a share nine times in ten, but another choice of orbitals often changes a share by 10 to 60% of itself, and typically moves a centre by 0.1 eV, or by 0.3 for an early metal's d and 0.7 for a metal's p."}, "notes": ["Our DFT code projects the states on free atoms' orbitals, made orthogonal by Löwdin's method, and our own script averages over energy, so counts and shares are approximate.", "A shell's centre is the mean energy of the middle 80% of its filled states, over all its element's atoms, and its marks are the means around their 10% and 90% points. Its count includes its share of the bonds, so a formally empty shell has one too.", "Energies are from the Fermi level, and states are counted down to −12 eV, or −17 for Ba 5p and Al 3p. A shell may have gaps between its marks, so its centre is a mean and needn't be a level. Weight in a distant band can pull a mark far out, and the centre too.", "Densities of states are of both spins, and are converged to about 5%, except beside narrow peaks and in dips. Those at the Fermi level are averaged over about 0.1 eV, so beside a steep edge they take in its tail.", "The rest of the states lies in shells that aren't named, such as most elements' outer s, or in no orbital, as between the atoms. Most metals' empty p shells aren't projected on, so their neighbours' counts and shares take in part of that weight.", "The empty d shell of Ba is projected on for the shares, and not for the counts.", "The d shell of Ba is wide enough to take in part of the neighbours' states, so its weight at the Fermi level can be too high.", "These states are calculated without spin–orbit coupling, which would split Ba 5p and Ir 5d."], "values": {"filled_shells": {"Ba 5p": {"electrons_per_atom": 5.9, "centre_eV": -13.82, "lower_mark_eV": -14.0, "upper_mark_eV": -12.2}, "Ir 5d": {"electrons_per_atom": 8.2, "centre_eV": -3.95, "lower_mark_eV": -5.6, "upper_mark_eV": -2.0}, "Al 3p": {"electrons_per_atom": 2.2, "centre_eV": -3.73, "lower_mark_eV": -8.3, "upper_mark_eV": -0.8}}, "states_at_the_fermi_level_per_eV_per_atom": 0.36, "mean_states_per_eV_per_atom_in_ranges_from_the_fermi_level": {"−1.5 to 0 eV": 0.34, "−0.3 to 0 eV": 0.29, "0 to 0.3 eV": 0.29, "0 to 1.5 eV": 0.36}, "shares_at_the_fermi_level_percent": {"Al 3p": 62, "Ba 5d": 9, "Ir 5d": 4, "the rest": 25}, "states_at_the_fermi_level_per_eV_per_atom_of_its_element": {"Ba 5d": 0.37, "Ir 5d": 0.18, "Al 3p": 0.27}}, "structure": {"cell": {"a": 7.577, "c": 8.392}, "sites": [["Ba", "2b", 0, 0, 0.25], ["Ir", "2c", "1/3", "2/3", 0.25], ["Al", "6h", 0.5268, 0.0536, 0.25], ["Al", "12k", 0.2104, 0.4208, 0.0117]], "relaxed_in": "r²SCAN", "starting_structure": "a guess, made by putting other elements into another crystal's structure, and relaxing or resizing it with learned potentials"}, "ground_state": {"method": "r²SCAN", "program": "our DFT code", "energy_above_hull_meV_per_atom": 0, "magnetic_order": "none"}, "notes_on_the_results": {"notes": ["Within 1.5 eV of the Fermi level the density of states, per eV and atom and averaged over about 0.1 eV, is highest (0.53) at +1.15 eV. It stays above half of that from +0.48 to +1.48 eV. Within 1.5 eV of the Fermi level it is lowest (0.25) at +0.35 eV."]}, "run_times": {"this_property": ["Our DFT code, r²SCAN single point with density of states, 2 runs (22 atoms, 180 k-points, 800-point k-mesh for the density of states): 20 s each on 16 vCPUs (AMD EPYC).", "Of these, the runs added for the analysis of the shells (methods run: r²SCAN) used 5.3 vCPU-minutes.", "Of these, the runs added for the analysis of the Fermi level (methods run: r²SCAN) used 5.3 vCPU-minutes.", "A calculation may also rest on runs that weren't added for it."]}}